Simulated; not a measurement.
{"series": "Substitutional Si at the 1/2⟨110⟩ 60° dislocation in fcc elements", "what_changes": "the host", "about": "These values are gathered from the members' own records, and the series may have further members that aren't given here. A pair of members is compared in the methods that have both. The methods disagree on it if two put it in opposite orders, each by more than any stated margin, and it's otherwise too close to tell if one is within that margin. Signs are counted likewise. A percentage is null where the mean size is within the margin. Agreement between methods doesn't show that they're right.", "quantities": [{"quantity": "the binding energy at the best place found, in eV (positive for attraction)", "methods_and_checks": ["Plane-wave PAW DFT, on periodic arrays of dislocations 1 to 4 nm apart. PBEsol relaxed the structures, or RPBE those of Fe, Co and Ni, and the other methods are single points. This kind of calculation narrowly missed its check against measurements. r²SCAN gave 9 of 13 bindings within a factor of 1.5 (median error 18%), while H in Al, N in Fe, O in Ta and Ag in Al were 36 to 70% too weak. Differences between like cases had 13 of 16 signs right, but a median error of 53%, where 50% was allowed. That covers only the hosts Al, Fe, Ni, Cu, Ag, Ta and W."], "members": [{"member": "Al", "PBEsol": 0.15, "r²SCAN": 0.2, "RPBE": 0.14}, {"member": "Cu", "PBEsol": 0.14, "r²SCAN": 0.14, "RPBE": 0.13}, {"member": "Rh", "PBEsol": 0.6}, {"member": "Ir"}, {"member": "Pt"}, {"member": "Au", "note": "Its record lists doubts."}]}]}